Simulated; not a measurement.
{"material": "amorphous Ge₂₇Si₁₇As₁₃Te₄₃", "family": "chalcogenide glasses", "design": {"Ge": 27, "As": 13, "Sb": 0, "Si": 17, "Ga": 0, "chalcogens": {"Te": 100}}, "nominal_atomic_percent": {"Ge": 27, "Si": 17, "As": 13, "Te": 43.0}, "method": "One small cell of this glass, which a learned potential quenched from the melt. r²SCAN-D3 in the DFT code relaxed the atoms without spin, in a cell whose volume the potential had set, and HSE06 was run on the result. A gap lies between a cell's highest filled and lowest empty levels at Γ. The gap without tail states leaves about four orbitals per hundred atoms out of each band. The formation energy is from the elements' crystals, with no correction. The quench is many orders of magnitude faster than any real melt's, and the glass has no hydrogen or pores, so a deposited film may be denser or lighter. This composition may crystallise or unmix when it is really melted. In tests r²SCAN-D3 lowered the potential's resting cells by 20 to 75 meV/atom, so the potential's structures are approximate.", "check_against_measurements": "None of these values has been checked against measurements.", "atoms_in_the_cell": {"As": 10, "Ge": 21, "Si": 13, "Te": 34}, "shows_crystalline_order": false, "formation_energy_ev_per_atom": 0.067, "r2scan_gap_ev": 0.603, "r2scan_gap_without_tail_states_ev": 1.108, "hse06_gap_ev": 0.907, "hse06_gap_without_tail_states_ev": 1.412, "relaxation": {"converged": true, "steps": 18, "energy_change_ev": -3.86, "largest_force_left_ev_per_angstrom": 0.048}, "structure_from_the_learned_potential": {"cubic_cell_side_angstrom": 13.43, "positions_angstrom": {"As": [[8.529, 9.643, 0.028], [3.937, 12.942, 13.211], [4.336, 4.227, 2.446], [6.231, 1.075, 10.556], [5.958, 11.447, 12.494], [0.962, 3.221, 4.569], [0.588, 9.08, 7.254], [3.292, 11.503, 9.662], [3.532, 10.487, 5.69], [10.711, 3.196, 5.081]], "Ge": [[2.428, 7.818, 8.399], [2.368, 13.125, 11.264], [7.487, 1.24, 1.174], [1.937, 11.159, 7.505], [1.784, 12.677, 1.326], [8.88, 4.43, 10.964], [7.643, 6.475, 7.565], [10.896, 7.532, 4.356], [11.561, 11.491, 7.144], [13.079, 10.002, 12.914], [8.807, 4.183, 3.825], [4.182, 5.911, 0.618], [7.346, 2.364, 7.672], [5.061, 12.167, 2.492], [1.73, 9.996, 1.114], [5.577, 1.447, 12.943], [12.291, 1.964, 1.686], [9.304, 0.489, 10.529], [2.067, 6.841, 4.306], [7.943, 0.736, 3.629], [8.133, 9.524, 5.833]], "Si": [[4.538, 2.701, 10.08], [1.713, 9.042, 5.118], [1.097, 6.018, 2.277], [1.985, 3.873, 2.5], [8.746, 8.522, 11.36], [5.373, 8.021, 0.665], [12.292, 3.592, 3.412], [8.998, 10.107, 9.633], [10.501, 2.088, 0.07], [5.233, 9.218, 12.062], [0.895, 5.346, 5.743], [5.562, 12.223, 10.3], [10.209, 0.928, 4.513]], "Te": [[1.898, 5.204, 8.06], [9.734, 8.399, 7.893], [8.697, 3.659, 0.999], [6.539, 7.543, 10.623], [4.499, 5.902, 4.442], [0.364, 13.058, 6.904], [7.747, 7.467, 1.26], [12.019, 13.246, 3.131], [9.343, 13.258, 13.287], [1.801, 6.865, 0.036], [11.978, 5.834, 2.196], [12.066, 6.229, 6.432], [2.939, 13.216, 3.708], [9.892, 0.192, 6.911], [12.947, 8.482, 10.785], [10.503, 6.703, 11.396], [10.987, 9.549, 1.017], [5.155, 3.982, 8.04], [4.325, 9.453, 2.482], [8.288, 6.667, 4.784], [9.218, 4.339, 8.204], [5.106, 4.039, 12.216], [4.61, 8.455, 7.009], [2.136, 1.989, 10.056], [1.274, 2.272, 0.644], [6.661, 12.17, 4.669], [7.085, 11.309, 8.504], [10.391, 10.349, 4.648], [0.186, 9.813, 3.281], [10.938, 11.679, 10.05], [11.088, 2.666, 11.113], [2.85, 9.3, 11.064], [13.404, 12.634, 12.269], [6.808, 2.784, 4.873]]}}, "structure_relaxed_by_dft": {"cubic_cell_side_angstrom": 13.43, "positions_angstrom": {"As": [[8.934, 9.543, 13.342], [4.124, 12.977, 0.204], [4.278, 4.07, 2.705], [6.369, 1.353, 11.234], [6.128, 11.594, 13.064], [0.432, 3.227, 4.446], [13.187, 8.796, 6.851], [3.753, 11.714, 9.912], [3.372, 9.983, 6.289], [10.253, 3.805, 4.557]], "Ge": [[1.123, 7.525, 8.468], [2.714, 13.161, 11.572], [7.612, 1.074, 1.196], [1.545, 10.792, 7.841], [2.122, 12.627, 1.83], [8.895, 4.134, 10.66], [7.584, 6.63, 7.767], [10.026, 7.083, 3.636], [11.434, 11.869, 6.725], [0.308, 10.076, 12.64], [7.969, 4.315, 3.511], [4.503, 5.785, 0.844], [7.357, 2.471, 7.798], [5.666, 11.939, 2.835], [1.996, 9.941, 1.254], [5.385, 1.74, 0.124], [12.179, 1.933, 1.491], [9.495, 0.274, 9.913], [1.813, 6.725, 4.48], [7.987, 0.867, 3.809], [7.531, 9.466, 4.964]], "Si": [[4.707, 2.871, 10.502], [1.504, 8.961, 5.197], [1.133, 5.982, 2.276], [1.889, 3.805, 2.606], [9.033, 8.519, 11.193], [5.768, 7.912, 1.066], [11.996, 3.763, 2.999], [9.386, 10.065, 9.47], [10.674, 1.905, 13.041], [5.488, 9.327, 12.568], [0.395, 5.283, 5.686], [5.873, 12.454, 10.846], [10.163, 1.438, 4.595]], "Te": [[0.82, 4.917, 8.142], [9.373, 8.75, 7.37], [8.867, 3.392, 0.533], [6.606, 8.301, 10.533], [4.107, 5.599, 4.842], [0.565, 12.644, 6.364], [8.155, 7.128, 0.779], [11.545, 13.375, 3.069], [9.438, 13.102, 13.056], [2.214, 7.042, 0.321], [12.159, 5.87, 1.571], [11.684, 6.666, 5.899], [3.507, 12.959, 4.001], [10.608, 1.011, 7.048], [13.251, 8.24, 10.729], [10.391, 6.379, 11.164], [11.482, 9.506, 0.557], [5.185, 4.056, 8.346], [5.069, 9.215, 3.132], [7.526, 6.556, 5.047], [9.235, 4.456, 7.924], [5.243, 5.021, 11.799], [3.656, 7.803, 7.698], [2.37, 1.996, 10.346], [1.321, 2.057, 0.873], [7.086, 12.243, 5.162], [7.499, 11.818, 8.992], [9.738, 9.754, 3.571], [0.222, 9.92, 3.279], [11.375, 11.621, 9.512], [11.348, 2.724, 10.787], [3.266, 9.556, 11.358], [0.223, 12.65, 12.02], [6.552, 2.678, 5.136]]}}, "run_times": ["a learned potential's quench at 0.5 K/ps in LAMMPS, 4 melts to a run, 4 runs (400 atoms): 4,410 to 7,422 s each on 4 vCPUs (AMD EPYC, Intel Xeon).", "a learned potential's quench of 6 small cells in LAMMPS (81 atoms): 242 s on 4 vCPUs (AMD EPYC).", "r²SCAN-D3 relaxation, 6 runs (77 to 81 atoms): 71 to 289 s each on 16 vCPUs (AMD EPYC, Intel Xeon).", "r²SCAN-D3 single point, 6 runs (77 to 81 atoms): 9 to 25 s each on 16 vCPUs (AMD EPYC, Intel Xeon).", "HSE06 single point, 6 runs (77 to 81 atoms): 24 to 39 s each on 16 vCPUs (AMD EPYC, Intel Xeon)."]}